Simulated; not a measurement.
{"formula": "Sn5F12", "space_group": "P2_1/c", "property": "Bader charges", "method": {"name": "r²SCAN, with Bader's analysis of the density", "program": "our DFT code", "known_error": "In our tests on over 100 crystals, our DFT code's and VASP's mean charges of an element differed by 0.01 e in the median, and by about 0.3 e at most, in perchlorates, where our DFT code's match a calculation with all the electrons."}, "notes": ["Sites are numbered by element in the order of the structure's list, and are given only where an element's atoms differ by 0.05 e or more.", "A Bader charge is not an oxidation state: in a salt it's usually smaller, and in an alloy it also counts how the atoms share the space.", "Our own script averages the atoms' charges, and gives any maximum of the density on a bond between two like atoms of a non-metal or metalloid to those atoms.", "The values leave out spin–orbit coupling.", "The remaining notes are on the crystal's structure and ground state.", "The gap of a halide in r²SCAN is typically 25 to 35% too narrow, by our tests."], "values": {"mean_charges_e": {"Sn": 1.87, "F": -0.78}, "charges_of_unlike_sites_e": {"Sn1": 2.82, "Sn2": 1.64, "Sn3": 1.63}, "mean_basin_volumes_Å3": {"Sn": 19.9, "F": 15.3}}, "structure": {"cell": {"a": 8.947, "b": 7.901, "c": 8.061, "beta": 95.1}, "sites": [["Sn", "2a", 0, 0, 0], ["Sn", "4e", 0.2017, 0.0561, 0.5977], ["Sn", "4e", 0.4096, 0.6285, 0.6722], ["F", "4e", 0.0613, 0.1352, 0.1958], ["F", "4e", 0.1407, 0.6805, 0.5892], ["F", "4e", 0.1709, 0.0984, 0.8884], ["F", "4e", 0.3384, 0.555, 0.8995], ["F", "4e", 0.3546, 0.6175, 0.2352], ["F", "4e", 0.3892, 0.2109, 0.6612]], "relaxed_in": "r²SCAN", "starting_structure": "a guess, made by putting other elements into another crystal's structure, and relaxing or resizing it with learned potentials"}, "ground_state": {"method": "r²SCAN", "program": "our DFT code", "energy_above_hull_meV_per_atom": 8, "magnetic_order": "none"}, "run_times": {"this_property": ["Our DFT code, r²SCAN single point with Bader charges (34 atoms, 72 k-points): 22 s on 16 vCPUs (AMD EPYC)."]}}